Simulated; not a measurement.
{"series": "Interstitials at the I1 stacking fault on (0 0 0 1) in wurtzite ZnO", "what_changes": "the guest", "about": "These values are gathered from the members' own records, and the series may have further members that aren't given here. A pair of members is compared in the methods that have both. The methods disagree on it if two put it in opposite orders, each by more than any stated margin, and it's otherwise too close to tell if one is within that margin. Signs are counted likewise. A percentage is null where the mean size is within the margin. Agreement between methods doesn't show that they're right.", "quantities": [{"quantity": "the segregation energy on the lowest site found in the fault's own layers, in eV", "methods_and_checks": [{"for": ["interstitial H, at a charge of +1", "interstitial Li, at a charge of +1", "interstitial Na, at a charge of +1", "interstitial Cu, at a charge of +1"], "about": "Each energy is against a site far from the fault, and is negative where the fault binds the guest. The fault is polar: in r²SCAN an electron's potential energy steps by −0.082 eV across it, as the height rises towards the cation face. So a positive guest lies 0.082 eV higher anywhere above the fault, until free carriers screen the step. Its energies are shifted to count from the crystal on the other side, with the repeated cell's own field taken out. Every method takes r²SCAN's step, so they agree more than they otherwise would. r²SCAN relaxed a member in the DFT code, with plane waves and PAW, and any other functional is a single point on that structure, scaled to its own volume but for HSE06 and TASK. No segregation energy has been checked against a measurement."}, {"for": ["interstitial He, neutral"], "about": "Each energy is against a site far from the fault, and is negative where the fault binds the guest. r²SCAN relaxed a member in the DFT code, with plane waves and PAW, and any other functional is a single point on that structure, scaled to its own volume but for HSE06 and TASK. No segregation energy has been checked against a measurement."}], "members": [{"member": "interstitial H, at a charge of +1", "r2SCAN": -0.015, "HSE06": -0.021, "PBEsol": -0.011}, {"member": "interstitial He, neutral", "r2SCAN": 0.279, "HSE06": 0.281, "PBEsol": 0.286}, {"member": "interstitial Li, at a charge of +1", "r2SCAN": -0.24, "HSE06": -0.278, "PBEsol": -0.195}, {"member": "interstitial Na, at a charge of +1", "r2SCAN": 0.676, "HSE06": 0.683, "PBEsol": 0.633}, {"member": "interstitial Cu, at a charge of +1", "r2SCAN": -0.193, "HSE06": -0.229, "PBEsol": -0.173}], "agreement": {"margin": 0.01, "all methods": {"on_each_member's_sign": {"agree": 5, "disagree": 0}, "on_each_pair's_order": {"agree": 10, "disagree": 0}}, "HSE06 against r2SCAN": {"on_each_member's_sign": {"agree": 5, "disagree": 0}, "on_each_pair's_order": {"agree": 10, "disagree": 0}, "mean_difference": -0.0142, "mean_absolute_difference_as_percent_of_the_mean_size": 6.3, "mean_absolute_difference_in_changes_between_members_as_percent_of_their_mean_size": 5.6}, "PBEsol against r2SCAN": {"on_each_member's_sign": {"agree": 5, "disagree": 0}, "on_each_pair's_order": {"agree": 10, "disagree": 0}, "mean_difference": 0.0066, "mean_absolute_difference_as_percent_of_the_mean_size": 8.5, "mean_absolute_difference_in_changes_between_members_as_percent_of_their_mean_size": 8.3}}}]}